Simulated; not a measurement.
{"material": "P-3m1 Ti₂O(10-10) on P6₃/mmc AgAlO₂(10-10)", "family": "metals on semiconductors and insulators", "design": {"substrate": "AgAlO2", "film": "Ti2O", "fit": 1}, "method": "One abrupt interface between two stoichiometric slabs in vacuum, at 0 K, with the film strained to the substrate. Indices are on the axes of each space group's standard setting. Each crystal was relaxed beforehand in r²SCAN+rVV10 in VASP. The learned potential PET-MAD ranked its faces and endings, and with D3 chose the arrangement, and but for magnetic metals and some other magnets set the film's thinning and inner displacements and each slab's far face, which DFT holds as they are. r²SCAN+rVV10 in our DFT code (PAW, 480 eV, dipole correction) relaxed up to 6 Å on each side of the interface, and the same atoms of each slab alone, for up to three pairs of endings. The values are those of the pair with the highest work of separation less the cost of its two cuts, which is the potential's less what the bare slabs gain in DFT. Band edges are those of the unstrained bulk crystals in HSE06, plus any spin–orbit shift from r²SCAN in VASP, lined up by the atoms' potentials in each slab's middle, and followed to the interface along any field there.", "check_against_measurements": {"summary": "The barriers were compared with published measurements on 249 pairs, whatever face was measured and with a pair's two barriers related by its measured gap, and were 0.45 eV off for electrons and 0.53 for holes (root mean square), with the largest misses on wide gaps. Their differences between two substrates under one metal beat predicting none, though for electrons only narrowly without the gaps of over 5 eV, but those between two metals on one substrate didn't: they were 0.44 eV off against 0.38, though 70% of those measured at 0.2 eV or more had the right sign. The works were compared with those of 62 pairs, mostly from liquid drops on ceramics or glass and then raised by 28% (the median by which the solid metals' calculated surface energies exceed their liquids' measured surface tensions), and were 0.76 J/m² too high on average, most of all on nitrides, SiC and diamond, and their differences were worse than predicting none (1.04 against 0.54 J/m²). The dipole is unchecked. Where two metals' barriers were calculated to differ by 0.65 eV or more, the measured difference was typically a third of that, so a ranking of metals is the calculation's, and may not hold in real contacts. The 25 electron barriers that were calculated at 0.6 eV or less, with 1.5 eV or more for holes, were 0.5 eV too low on average. About a fifth of the library was added after this comparison: most of its magnets, ordered alloys and semimetals, every crystal of over 24 atoms, and those with Pr, Nd or a noble gas. Eleven electron barriers with those metals, seven of them Cr's, were then 0.77 eV off, or 0.43 without Cr on BN, which was 2.2 eV too low. Three more were stopped unfinished.", "properties": {"electron barrier": {"bar": "missed, with an error in a change of substrate of 0.63 eV, against a bar of 0.40 and 1.31 for predicting no change", "least_change_taken_as_resolved": "0.65 eV"}, "hole barrier": {"bar": "missed, with an error in a change of substrate of 0.80 eV, against a bar of 0.40 and 1.71 for predicting no change", "least_change_taken_as_resolved": "0.8 eV"}}, "failed": {"a barrier's change between two metals on one substrate": "an error of 0.44 eV, against a bar of 0.40 and 0.38 for predicting no change", "work of separation": "an error in a change of 1.04 J/m², against a bar of 0.45 and 0.54 for predicting no change"}}, "known_limit": "Against measurements of liquid metals on crystals with a gap, this method's works of separation did worse than predicting no change. They are those of ideal, clean faces, and can be many times the measured ones, above all on diamond, SiC and nitrides.", "warnings": ["Nothing tests how far the two crystals would react in time, or whether this interface could be grown. Other faces, endings or oxygen contents can give very different values."], "caution": "Some of these results are doubtful; see the notes after them.", "substrate": {"formula": "AgAlO2", "space_group": "P6_3/mmc", "lattice_lengths_A": [2.869, 2.869, 12.224], "face": "(10-10)", "cells_in_the_ending": 1, "outer_planes_before_relaxing": "AgO₂, Al₂ at 0.8 Å, AgO₂ at 1.7 Å, AgO₂ at 2.5 Å", "on_the_relaxed_bare_face": "each element's outermost atom lies at a depth of 0.0 Å for Ag, 0.2 Å for O and 1.0 Å for Al", "hse06_gap_eV": 2.88, "r2scan_rvv10_gap_without_spin_orbit_coupling_eV": 1.92, "spin_orbit_coupling_included": true, "bare_ionisation_energy_eV": 6.54, "bare_electron_affinity_eV": 3.66}, "film": {"formula": "Ti2O", "space_group": "P-3m1", "lattice_lengths_A": [2.948, 2.948, 4.814], "face": "(10-10)", "cells_in_the_ending": 1, "outer_planes_before_relaxing": "Ti, Ti at 0.9 Å, O at 1.7 Å, Ti at 2.6 Å", "on_the_relaxed_bare_face": "each element's outermost atom lies at a depth of 0.0 Å for Ti and 1.7 Å for O", "note": "The lattice lengths are the unstrained crystal's, and the bare levels the strained film's.", "bare_work_function_eV": 3.68}, "fit": "5 cells of Ti₂O(10-10) on 2 of AgAlO₂(10-10), with [1-21-3] along [1-210], in 70.1 Å² and 203 atoms; the film is strained by +3.3% and −4.3% in the plane and +0.9% along its normal", "values": {"electron_barrier_eV": 0.24, "hole_barrier_eV": 2.64, "work_of_separation_J_per_m2": 3.16, "shortest_distance_across_A": 1.88, "interface_dipole_eV": -0.22}, "standard_errors": {"electron_barrier_eV": 0.2, "hole_barrier_eV": 0.2, "interface_dipole_eV": 0.2}, "definitions": {"electron_barrier_eV": "The substrate's conduction edge less the Fermi level.", "hole_barrier_eV": "The Fermi level less the substrate's valence edge.", "work_of_separation_J_per_m2": "The energy to part the interface into two relaxed slabs, with the film still strained.", "shortest_distance_across_A": "The shortest distance between an atom of the substrate and one of the film.", "interface_dipole_eV": "How far joining raises the film's levels against the substrate's, from where a common vacuum level puts them.", "standard_errors": "Rough allowances for tied endings, a field in a slab, charge in r²SCAN's bands or a semimetal's gap on the k-mesh. They aren't statistical, and leave out the method's own error."}, "search": ["the learned potential PET-MAD, with D3's dispersion, relaxed 32 placings of 2 pairs of endings, and has a work of separation of 3.40 J/m² for this one", "AgAlO₂ ends, before relaxing and in one cell of its face, in AgO₂, Al₂ at 0.8 Å, AgO₂ at 1.7 Å, AgO₂ at 2.5 Å", "Ti₂O ends, before relaxing and in one cell of its face, in Ti, Ti at 0.9 Å, O at 1.7 Å, Ti at 2.6 Å"], "other_endings": [], "bonding": "shortest distance across 1.88 Å (Ti–O, the film's atom first); contacts within 1.17 times their covalent radii and 0.7 Å of both atoms' shortest: Ti–O 14.3 per nm² at 1.88–2.33 Å, Ti–Ag 11.4 per nm² at 2.55–3.24 Å", "structure": {"cell_A": [[-5.738, 0.0, 0.0], [-2.869, -12.224, 0.0], [0.0, 0.0, 46.08]], "symbols": "Ag O O Al Al Ag O O Ag O O Al Al Ag O O Ag O O Al Al Ag O O Ag O O Al Al Ag O O Ag O O Al Al Ag O O Ag O O Al Al Ag O O Ag O O Al Al Ag O O Ag O O Al Al Ag O O Ag O O Al Al Ag O O Ag O O Al Al Ag O O Ag O O Al Al Ag O O Ag O O Al Al Ag O O Ag O O Al Al Ag O O Ag O O Al Al Ag O O Ag O O Al Al Ag O O Ag O O Al Al Ag O O O Ti Ti O Ti Ti O Ti Ti O Ti Ti O Ti Ti O Ti Ti O Ti Ti O Ti Ti O Ti Ti O Ti Ti O Ti Ti O Ti Ti O Ti Ti O Ti Ti O Ti Ti O Ti Ti O Ti Ti O Ti Ti O Ti Ti O Ti Ti O Ti Ti O Ti Ti O Ti Ti O Ti Ti O Ti Ti", "substrate_atoms": 128, "positions_from_the_learned_potential_A": [[-5.74, -9.17, 6.73], [-5.74, -11.28, 6.91], [-5.74, -7.07, 6.91], [-4.3, -12.01, 7.74], [-4.3, -6.33, 7.74], [-2.87, -3.06, 8.45], [-2.87, -0.93, 8.45], [-2.87, -5.18, 8.45], [-4.3, -9.17, 9.32], [-4.3, -11.27, 9.43], [-4.3, -7.07, 9.43], [-2.87, -0.02, 10.2], [-5.74, -6.09, 10.2], [-4.3, -3.06, 10.98], [-4.3, -0.97, 11.01], [-4.3, -5.14, 11.01], [-5.74, -9.17, 11.83], [-5.74, -11.28, 11.85], [-5.74, -7.05, 11.85], [-1.43, 0.0, 12.67], [-4.3, -6.11, 12.67], [-2.87, -3.06, 13.5], [-2.87, -0.95, 13.5], [-2.87, -5.16, 13.5], [-4.3, -9.17, 14.33], [-4.3, -11.27, 14.33], [-4.3, -7.07, 14.33], [-2.87, 0.0, 15.16], [-5.74, -6.11, 15.16], [-4.3, -3.06, 15.99], [-4.3, -0.95, 15.99], [-4.3, -5.16, 15.99], [-5.74, -9.17, 16.82], [-5.74, -11.27, 16.82], [-5.74, -7.07, 16.82], [-1.43, 0.0, 17.64], [-4.3, -6.11, 17.64], [-2.87, -3.06, 18.47], [-2.87, -0.95, 18.47], [-2.87, -5.16, 18.47], [-4.3, -9.17, 19.3], [-4.3, -11.27, 19.3], [-4.3, -7.07, 19.3], [-2.87, 0.0, 20.13], [-5.74, -6.11, 20.13], [-4.29, -3.06, 20.97], [-4.29, -0.97, 20.97], [-4.32, -5.16, 21.0], [-5.74, -9.18, 21.87], [-5.74, -11.28, 21.78], [-5.76, -7.08, 21.82], [-4.28, -12.15, 22.56], [-4.34, -6.15, 22.59], [-2.82, -3.09, 23.48], [-2.79, -0.94, 23.49], [-2.92, -5.28, 23.57], [-4.27, -9.22, 26.02], [-4.33, -11.05, 24.14], [-4.38, -7.21, 24.39], [-5.54, -12.19, 25.05], [-5.83, -6.4, 24.89], [-4.32, -3.26, 25.72], [-3.28, -0.68, 26.74], [-3.11, -6.19, 26.78], [-2.87, -9.17, 6.73], [-2.87, -11.28, 6.91], [-2.87, -7.07, 6.91], [-7.17, -12.01, 7.74], [-7.17, -6.33, 7.74], [-5.74, -3.06, 8.45], [-5.74, -0.93, 8.45], [-5.74, -5.18, 8.45], [-7.17, -9.17, 9.32], [-7.17, -11.27, 9.43], [-7.17, -7.07, 9.43], [-5.74, -0.02, 10.2], [-2.87, -6.09, 10.2], [-1.43, -3.06, 10.98], [-1.44, -0.97, 11.01], [-1.43, -5.14, 11.01], [-2.87, -9.17, 11.83], [-2.87, -11.28, 11.85], [-2.87, -7.05, 11.85], [-4.3, 0.0, 12.67], [-7.17, -6.11, 12.67], [-5.74, -3.06, 13.5], [-5.74, -0.95, 13.5], [-5.74, -5.16, 13.5], [-7.17, -9.17, 14.33], [-7.17, -11.27, 14.33], [-7.17, -7.07, 14.33], [-5.74, 0.0, 15.16], [-2.87, -6.11, 15.16], [-1.43, -3.06, 15.99], [-1.43, -0.95, 15.99], [-1.43, -5.16, 15.99], [-2.87, -9.17, 16.82], [-2.87, -11.27, 16.82], [-2.87, -7.07, 16.82], [-4.3, 0.0, 17.64], [-7.17, -6.11, 17.64], [-5.74, -3.06, 18.47], [-5.74, -0.95, 18.47], [-5.74, -5.16, 18.47], [-7.17, -9.17, 19.3], [-7.17, -11.27, 19.3], [-7.17, -7.07, 19.3], [-5.74, 0.0, 20.13], [-2.87, -6.11, 20.13], [-1.43, -3.05, 20.96], [-1.42, -0.95, 20.98], [-1.45, -5.16, 21.0], [-2.86, -9.17, 21.85], [-2.82, -11.25, 21.79], [-2.91, -7.07, 21.81], [-4.24, -0.01, 22.58], [-1.48, -6.16, 22.58], [-5.75, -3.02, 23.42], [-5.68, -0.84, 23.44], [-5.79, -5.24, 23.51], [-7.05, -9.31, 25.73], [-7.03, -11.3, 24.46], [-7.26, -7.22, 24.3], [-2.89, -11.84, 24.83], [-2.93, -6.44, 25.01], [-1.31, -3.25, 25.99], [-1.07, -0.59, 25.83], [-6.17, -5.99, 26.57], [-3.44, -5.59, 39.35], [-1.76, -4.93, 38.68], [-4.6, -4.84, 37.91], [-4.43, -6.79, 37.0], [-6.55, -3.83, 36.13], [-3.76, -3.71, 35.28], [-3.59, -5.64, 34.44], [-1.69, -5.11, 33.6], [-4.66, -4.99, 32.72], [-4.47, -6.89, 31.86], [-6.62, -3.93, 31.02], [-3.86, -3.84, 30.19], [-3.6, -5.69, 29.28], [-1.84, -5.1, 28.1], [-4.72, -5.1, 27.67], [-5.16, -8.03, 39.35], [-3.48, -7.38, 38.68], [-6.33, -7.29, 37.91], [-6.15, -9.23, 37.0], [-2.53, -6.28, 36.13], [-5.48, -6.15, 35.28], [-5.31, -8.08, 34.44], [-3.41, -7.55, 33.6], [-6.38, -7.42, 32.72], [-6.19, -9.34, 31.91], [-2.57, -6.36, 30.97], [-5.55, -6.24, 30.15], [-5.36, -8.17, 29.37], [-3.53, -7.59, 28.38], [-6.41, -7.55, 27.78], [-6.88, -10.48, 39.35], [-5.2, -9.82, 38.68], [-2.31, -9.73, 37.91], [-7.87, -11.68, 37.0], [-4.25, -8.72, 36.13], [-7.2, -8.6, 35.28], [-7.03, -10.52, 34.44], [-5.13, -10.0, 33.6], [-2.37, -9.89, 32.75], [-7.93, -11.81, 31.9], [-4.29, -8.79, 31.03], [-7.27, -8.71, 30.25], [-7.11, -10.63, 29.45], [-5.28, -10.05, 28.53], [-2.51, -9.97, 27.93], [-5.73, -0.7, 39.35], [-4.06, -0.04, 38.68], [-4.03, -12.18, 37.91], [-0.99, -1.9, 37.0], [-5.97, -11.17, 36.13], [-3.18, -11.04, 35.28], [-5.89, -0.75, 34.44], [-3.99, -0.22, 33.6], [-1.23, -0.12, 32.74], [-1.04, -2.03, 31.89], [-6.04, -11.26, 31.08], [-3.32, -11.18, 30.24], [-0.24, -0.82, 29.35], [-4.18, -0.17, 28.38], [-1.32, -0.24, 27.67], [-1.72, -3.14, 39.35], [-5.78, -2.49, 38.68], [-2.88, -2.4, 37.91], [-2.71, -4.34, 37.0], [-4.82, -1.39, 36.13], [-2.03, -1.26, 35.28], [-1.87, -3.19, 34.44], [-5.71, -2.66, 33.6], [-2.95, -2.56, 32.73], [-2.76, -4.47, 31.87], [-4.89, -1.49, 31.03], [-2.14, -1.37, 30.2], [-1.97, -3.33, 29.33], [-5.84, -2.74, 28.56], [-3.09, -2.47, 27.84]], "relaxed_positions_A": [[-5.74, -9.17, 6.73], [-5.74, -11.28, 6.91], [-5.74, -7.07, 6.91], [-4.3, -12.01, 7.74], [-4.3, -6.33, 7.74], [-2.87, -3.06, 8.45], [-2.87, -0.93, 8.45], [-2.87, -5.18, 8.45], [-4.3, -9.17, 9.32], [-4.3, -11.27, 9.43], [-4.3, -7.07, 9.43], [-2.87, -0.02, 10.2], [-5.74, -6.09, 10.2], [-4.3, -3.06, 10.98], [-4.3, -0.97, 11.01], [-4.3, -5.14, 11.01], [-5.74, -9.17, 11.83], [-5.74, -11.28, 11.85], [-5.74, -7.05, 11.85], [-1.43, 0.0, 12.67], [-4.3, -6.11, 12.67], [-2.87, -3.06, 13.5], [-2.87, -0.95, 13.5], [-2.87, -5.16, 13.5], [-4.3, -9.17, 14.33], [-4.3, -11.27, 14.33], [-4.3, -7.07, 14.33], [-2.87, 0.0, 15.16], [-5.74, -6.11, 15.16], [-4.3, -3.06, 15.99], [-4.3, -0.95, 15.99], [-4.3, -5.16, 15.99], [-5.74, -9.17, 16.82], [-5.74, -11.27, 16.82], [-5.74, -7.07, 16.82], [-1.43, 0.0, 17.64], [-4.3, -6.11, 17.64], [-2.87, -3.06, 18.47], [-2.87, -0.95, 18.47], [-2.87, -5.16, 18.47], [-4.3, -9.17, 19.3], [-4.3, -11.27, 19.3], [-4.3, -7.07, 19.3], [-2.87, 0.0, 20.13], [-5.74, -6.11, 20.13], [-4.29, -3.06, 21.02], [-4.28, -0.97, 20.96], [-4.32, -5.16, 20.98], [-5.74, -9.17, 21.89], [-5.73, -11.26, 21.75], [-5.77, -7.08, 21.8], [-4.28, -12.14, 22.55], [-4.34, -6.15, 22.6], [-2.79, -3.08, 23.6], [-2.78, -0.89, 23.47], [-2.94, -5.31, 23.53], [-4.31, -9.18, 26.06], [-4.32, -11.03, 24.1], [-4.39, -7.19, 24.37], [-5.51, -12.17, 25.07], [-5.84, -6.37, 24.88], [-4.33, -3.26, 25.79], [-3.22, -0.7, 26.73], [-3.14, -6.13, 26.78], [-2.87, -9.17, 6.73], [-2.87, -11.28, 6.91], [-2.87, -7.07, 6.91], [-7.17, -12.01, 7.74], [-7.17, -6.33, 7.74], [-5.74, -3.06, 8.45], [-5.74, -0.93, 8.45], [-5.74, -5.18, 8.45], [-7.17, -9.17, 9.32], [-7.17, -11.27, 9.43], [-7.17, -7.07, 9.43], [-5.74, -0.02, 10.2], [-2.87, -6.09, 10.2], [-1.43, -3.06, 10.98], [-1.44, -0.97, 11.01], [-1.43, -5.14, 11.01], [-2.87, -9.17, 11.83], [-2.87, -11.28, 11.85], [-2.87, -7.05, 11.85], [-4.3, 0.0, 12.67], [-7.17, -6.11, 12.67], [-5.74, -3.06, 13.5], [-5.74, -0.95, 13.5], [-5.74, -5.16, 13.5], [-7.17, -9.17, 14.33], [-7.17, -11.27, 14.33], [-7.17, -7.07, 14.33], [-5.74, 0.0, 15.16], [-2.87, -6.11, 15.16], [-1.43, -3.06, 15.99], [-1.43, -0.95, 15.99], [-1.43, -5.16, 15.99], [-2.87, -9.17, 16.82], [-2.87, -11.27, 16.82], [-2.87, -7.07, 16.82], [-4.3, 0.0, 17.64], [-7.17, -6.11, 17.64], [-5.74, -3.06, 18.47], [-5.74, -0.95, 18.47], [-5.74, -5.16, 18.47], [-7.17, -9.17, 19.3], [-7.17, -11.27, 19.3], [-7.17, -7.07, 19.3], [-5.74, 0.0, 20.13], [-2.87, -6.11, 20.13], [-1.44, -3.05, 21.01], [-1.42, -0.94, 20.96], [-1.46, -5.16, 20.98], [-2.87, -9.17, 21.87], [-2.81, -11.24, 21.76], [-2.91, -7.09, 21.78], [-4.22, -0.02, 22.58], [-1.5, -6.15, 22.59], [-5.74, -3.01, 23.51], [-5.67, -0.82, 23.4], [-5.8, -5.24, 23.47], [-7.1, -9.26, 25.7], [-7.0, -11.28, 24.47], [-7.26, -7.19, 24.28], [-2.88, -11.82, 24.75], [-2.95, -6.44, 25.02], [-1.29, -3.27, 26.03], [-0.98, -0.43, 25.89], [-6.17, -6.02, 26.56], [-3.46, -5.6, 39.4], [-1.78, -4.95, 38.72], [-4.62, -4.86, 37.95], [-4.45, -6.8, 37.04], [-6.56, -3.85, 36.17], [-3.78, -3.72, 35.32], [-3.61, -5.65, 34.48], [-1.71, -5.12, 33.64], [-4.68, -5.01, 32.75], [-4.49, -6.91, 31.9], [-6.64, -3.95, 31.05], [-3.87, -3.84, 30.2], [-3.64, -5.73, 29.32], [-1.85, -5.11, 28.16], [-4.74, -5.13, 27.69], [-5.18, -8.05, 39.4], [-3.5, -7.39, 38.72], [-6.35, -7.31, 37.95], [-6.17, -9.25, 37.04], [-2.55, -6.29, 36.17], [-5.5, -6.17, 35.32], [-5.33, -8.1, 34.48], [-3.43, -7.57, 33.64], [-6.41, -7.43, 32.76], [-6.22, -9.35, 31.95], [-2.58, -6.38, 30.99], [-5.58, -6.27, 30.18], [-5.37, -8.19, 29.4], [-3.54, -7.61, 28.41], [-6.41, -7.56, 27.78], [-6.9, -10.49, 39.4], [-5.22, -9.84, 38.72], [-2.33, -9.75, 37.95], [-7.89, -11.69, 37.04], [-4.27, -8.74, 36.17], [-7.22, -8.61, 35.32], [-7.05, -10.54, 34.48], [-5.15, -10.01, 33.64], [-2.4, -9.89, 32.79], [-7.95, -11.82, 31.95], [-4.3, -8.81, 31.07], [-7.3, -8.72, 30.26], [-7.12, -10.64, 29.48], [-5.28, -10.08, 28.61], [-2.5, -9.99, 27.91], [-5.75, -0.71, 39.4], [-4.08, -0.06, 38.72], [-4.05, -12.19, 37.95], [-1.01, -1.91, 37.04], [-5.99, -11.18, 36.17], [-3.2, -11.06, 35.32], [-5.91, -0.76, 34.48], [-4.01, -0.23, 33.64], [-1.25, -0.12, 32.78], [-1.06, -2.04, 31.94], [-6.06, -11.27, 31.11], [-3.3, -11.19, 30.27], [-0.25, -0.84, 29.4], [-4.13, -0.18, 28.38], [-1.33, -0.26, 27.73], [-1.74, -3.16, 39.4], [-5.8, -2.5, 38.72], [-2.9, -2.42, 37.95], [-2.73, -4.36, 37.04], [-4.84, -1.41, 36.17], [-2.05, -1.28, 35.32], [-1.89, -3.21, 34.48], [-5.73, -2.68, 33.64], [-2.97, -2.56, 32.77], [-2.78, -4.48, 31.9], [-4.89, -1.5, 31.06], [-2.16, -1.37, 30.24], [-1.96, -3.32, 29.39], [-5.84, -2.72, 28.59], [-3.07, -2.48, 27.87]], "largest_force_eV_per_A": 0.072}, "notes_on_the_results": {"warnings": ["The Fermi level has reached r²SCAN's own conduction band, whose carriers hold it back, so the barriers are less sure. The edges are read just behind the relaxed atoms.", "The joined cell has rearranged, moving an atom of Ag in AgAlO₂ by 1.8 Å, and another search could end elsewhere.", "The crystals have begun to react or mix, and the values include that. These atoms have lost at least half of their shortest bonds to their own crystal, and are bonded to the other: 2 Ag of AgAlO₂ (from O to Ti), 1 O of AgAlO₂ (from Ag to Ti) and 2 O of AgAlO₂ (from Al to Ti)."]}, "run_times": ["structure search with the learned potential PET-MAD and D3 (203 atoms): 842 s on 16 vCPUs (AMD EPYC).", "r²SCAN+rVV10 potentials and edges of a bulk crystal in our DFT code (8 atoms): 3 s on 16 vCPUs (AMD EPYC).", "HSE06 band edges of a bulk crystal in our DFT code (8 atoms): 8 s on 16 vCPUs (AMD EPYC).", "r²SCAN+rVV10 relaxation of a slab in our DFT code, 3 runs (75 to 203 atoms): 135 to 1,116 s each on 16 vCPUs (AMD EPYC, Intel Xeon).", "r²SCAN+rVV10 single point of a slab in our DFT code (203 atoms): 1,287 s on 60 vCPUs (Intel Xeon).", "r²SCAN+rVV10 single point of a slab in our DFT code, 2 runs (75 to 128 atoms): 113 to 180 s each on 16 vCPUs (AMD EPYC)."]}